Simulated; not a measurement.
{"property": "cleavage with guests", "host": "Cu", "host_structure": "fcc", "plane": "(1 0 0)", "guest": "Te on Cu sites", "coverage": "3.92 per nm², which is 1 in 4 of the plane's own cells", "series": ["The cleavage of fcc Cu on (1 0 0), with guests on Cu sites, 1 in 4 cells", "The cleavage of fcc Cu on (1 0 0), with Te on Cu sites"], "definition": "The guests lie in an ordered sheet at the cut. The work of separation is the energy to part the crystal at a cut, per unit area, and so is the sum of the two new faces' energies. The rigid one moves the two sides apart with no atom relaxed, and the traction is its slope with the opening. The relaxed work's change for each guest is the guest's energy on the new face less that in the crystal, which is the segregation energy in Rice and Wang's theory of embrittlement. A negative one weakens the crystal. The number of guests is fixed, as in a fast fracture, and every cell is neutral. The relaxed work takes them from their lowest form in the crystal to their lowest on a face, and the rigid one parts the crystal as it has relaxed around them. The rigid values are those of one cut. The cut one layer further along, or one that leaves the guests on the other half, can be weaker. Other defects of the same atoms in the crystal, such as an interstitial guest beside a vacancy, weren't searched, and may be lower. The z axis is the plane's normal, so a slab's upper face is (1 0 0).", "method": "r²SCAN in VASP 6.6.1 (a patched build), on 32 sites that are 14.3 Å thick, in a cell of 5.05 × 5.05 Å, with about 12.5 Å of vacuum once they're apart. The learned potential PET-MAD ranked the plane's cuts, of which r²SCAN's lowest was taken, and searched the clean faces for a reconstruction in this cell. It then relaxed the guest from the faces' outermost Cu sites, and from each sort of Cu site in the crystal, in 22 relaxations. r²SCAN relaxed the lowest forms, and every value and structure here is DFT's. In the crystal the plane's lattice and the cell's lean were held, and its height relaxed on the coarser mesh, so the traction at no opening isn't quite zero. The guest was given no moment of its own in its relaxations. Proposed forms in which a layer peels off, or a whole dense plane of a clean face slides onto other sites, were left out, since in a metastable crystal they begin another phase. The slab's middle, with 8 of its atoms, was held as in the crystal. The rest was relaxed on 36 k-points, and the energy is on 121 k-points, with Methfessel–Paxton smearing of 0.3 eV and, where its faces differ, a dipole correction. A relaxation had that only if the slab has a gap and its two vacuum levels differ by over 1 eV. The closed cell has the same points in the plane, and its cut was opened by lengthening its third vector, with fewer points along that as it opens, which can move the curve's tail by up to 3% of the work. All values are from plane waves to 600 eV and the PAW datasets Cu_GW and Te. Stresses were corrected for the basis's Pulay stress. The clean cells were run without spin. PBEsol, RPBE and r²SCAN+rVV10 repeated the key energies, and the traction at r²SCAN's peak, as single points on its structures, strained to their own lattices, but for r²SCAN+rVV10, which is on r²SCAN's. The other functionals had the starting moments of r²SCAN's magnetic states, and tried no others. Bader's charges are from critic2. Neighbours are listed out to 3.08 Å, or to 1.22 times the nearest one's distance if that is more, and gaps are those on the k-mesh. There is no spin–orbit coupling, zero-point motion or temperature.", "known_errors": "On the cases calculated so far, the main method missed its check against published measurements, most of them taken from abstracts or at second hand: against solutes' measured enthalpies of segregation to elements' surfaces, the sign was right in 63 of 69. The size was off by 85% (0.33 eV) at the median of 30, and typically 1.7 times the measured one, and the order was right in 87% of the pairs whose measurements differ by over 30%. In a few tests, a finer k-mesh, a thicker slab or single points in a second code, our DFT code, moved a guest's change in the relaxed work by about 0.01 eV, or under 1% of its cell's work. A harder search of 9 random cases moved none by over 0.01 eV. Those forms are included, but a face, or a guest on a site, may have a lower one too. The changes in the rigid work and the traction depend far more on the guest's form, and on how it lies to the cut: with N in AlN, two equally low forms give the first as 0.0 and −1.0 eV. ", "change_in_the_relaxed_work_eV_per_guest": {"r2SCAN": -2.71, "PBEsol": -2.42, "RPBE": -2.12, "r2SCAN+rVV10": -2.75}, "agreement_on_that_change": "The methods agree on the sign. They span 0.63 eV, or 25% of their mean size.", "change_in_the_relaxed_work_percent": {"r2SCAN": -48.9, "PBEsol": -41.9, "RPBE": -50.6, "r2SCAN+rVV10": -42.3}, "change_in_the_rigid_work_eV_per_guest": {"r2SCAN": -1.82, "PBEsol": -1.67, "RPBE": -1.46, "r2SCAN+rVV10": -1.86}, "change_in_the_peak_traction_percent": {"r2SCAN": -33.0, "PBEsol": -28.2, "RPBE": -31.4, "r2SCAN+rVV10": -30.9}, "agreement_on_the_traction's_change": "The methods agree on the sign. They span 4.8 percentage points, or 16% of their mean size.", "relaxed_work_of_separation_J_per_m2": {"with_guests": {"r2SCAN": 1.779, "PBEsol": 2.11, "RPBE": 1.228, "r2SCAN+rVV10": 2.35}, "clean": {"r2SCAN": 3.48, "PBEsol": 3.64, "RPBE": 2.49, "r2SCAN+rVV10": 4.07}}, "peak_traction_GPa": {"with_guests": {"r2SCAN": 15.8, "PBEsol": 17.9, "RPBE": 12.5, "r2SCAN+rVV10": 17.4}, "clean": {"r2SCAN": 23.5, "PBEsol": 24.9, "RPBE": 18.2, "r2SCAN+rVV10": 25.2}}, "cut": {"bonds_broken_in_the_cell": "16 Cu–Cu of 2.53 Å", "outermost_atoms": "4 Cu on both faces", "gap_between_its_atomic_planes_ang": 1.79}, "perfect_crystal_r2SCAN": {"space_group": "Fm-3m (225)", "conventional_cell_to_which_the_indices_refer": {"a_ang": 3.573}, "atoms": [{"element": "Cu", "neighbours_ang": "12 Cu at 2.527", "bader_charge_e": 0.0}]}, "guest_in_the_crystal_r2SCAN": {"distance_from_the_cut's_middle_ang": 0.99, "neighbours_ang": "4 Cu at 2.527, 8 Cu at 2.695", "bader_charge_e": -0.1, "expansion_along_the_normal_ang": 0.42, "starts_on_the_coarser_mesh": [{"start": "one of the search's", "ended": "as the one given"}], "structure": {"cell_ang": [[5.053, 0.0, 0.0], [0.0, 5.053, 0.0], [0.0, 0.0, 14.715]], "atoms_ang": ["Cu 1.297 1.297 1.054", "Cu 2.527 2.527 2.875", "Cu 3.791 3.791 4.650", "Cu 5.053 5.053 6.438", "Cu 6.316 6.316 8.225", "Cu 7.580 7.580 10.000", "Cu 8.810 8.810 11.822", "Cu 1.297 3.756 1.054", "Cu 2.527 5.053 2.852", "Cu 3.791 6.316 4.650", "Cu 5.053 7.580 6.438", "Cu 6.316 8.844 8.225", "Cu 7.580 10.107 10.024", "Cu 8.810 11.404 11.822", "Cu 10.107 12.634 13.795", "Cu 3.756 1.297 1.054", "Cu 5.053 2.527 2.852", "Cu 6.316 3.791 4.650", "Cu 7.580 5.053 6.438", "Cu 8.844 6.316 8.225", "Cu 10.107 7.580 10.024", "Cu 11.404 8.810 11.822", "Cu 12.634 10.107 13.795", "Cu 3.756 3.756 1.054", "Cu 5.053 5.053 2.855", "Cu 6.316 6.316 4.650", "Cu 7.580 7.580 6.438", "Cu 8.844 8.844 8.225", "Cu 10.107 10.107 10.020", "Cu 11.404 11.404 11.822", "Cu 12.634 12.634 13.795", "Te 10.107 10.107 13.795"]}}, "guest_on_a_face_r2SCAN": {"face": "upper", "height_over_the_host's_outermost_atom_ang": 0.91, "neighbours_ang": "4 Cu at 2.687, 4 Cu at 3.212", "bader_charge_e": -0.28, "work_function_eV": {"upper_face": 4.51, "lower_face": 4.57}, "starts_on_the_coarser_mesh": [{"start": "one of the search's", "ended": "as the one given"}], "structure": {"cell_ang": [[5.053, 0.0, 0.0], [0.0, 5.053, 0.0], [0.0, 0.0, 25.0]], "atoms_ang": ["Cu 1.263 1.263 6.287", "Cu 2.527 2.526 8.021", "Cu 3.790 3.790 9.818", "Cu 5.053 5.053 11.610", "Cu 6.317 6.316 13.397", "Cu 7.580 7.580 15.199", "Cu 8.855 8.855 16.981", "Cu 1.263 3.790 6.287", "Cu 2.527 5.053 8.022", "Cu 3.790 6.316 9.818", "Cu 5.053 7.580 11.610", "Cu 6.317 8.843 13.397", "Cu 7.580 10.106 15.198", "Cu 8.855 11.358 16.981", "Cu 10.107 12.633 18.747", "Cu 3.790 1.263 6.287", "Cu 5.053 2.526 8.022", "Cu 6.317 3.790 9.818", "Cu 7.580 5.053 11.610", "Cu 8.843 6.316 13.397", "Cu 10.107 7.580 15.198", "Cu 11.359 8.855 16.981", "Cu 12.634 10.106 18.747", "Cu 3.790 3.790 6.287", "Cu 5.053 5.053 8.020", "Cu 6.317 6.316 9.818", "Cu 7.580 7.580 11.610", "Cu 8.843 8.843 13.397", "Cu 10.107 10.106 15.175", "Cu 11.359 11.358 16.981", "Cu 12.634 12.633 18.673", "Te 10.107 10.106 19.661"]}}, "clean_slab_r2SCAN": {"work_function_eV": 4.56, "largest_move_from_the_crystal's_sites_ang": 0.03}, "rigid_opening_with_guests_r2SCAN": {"columns": ["opening_ang", "energy_J_per_m2", "traction_GPa"], "rows": ["0 | 0.0 | 0.46", "0.25 | 0.191 | 12.6", "0.45 | 0.482 | 15.6", "0.53 | 0.609 | 15.8", "0.65 | 0.799 | 15.4", "0.9 | 1.162 | 13.1", "1.4 | 1.692 | 8.05", "2.2 | 2.119 | 3.14", "apart | 2.373 | –"]}, "rigid_opening_clean_r2SCAN": {"columns": ["opening_ang", "energy_J_per_m2", "traction_GPa"], "rows": ["0 | 0.0 | 0.1", "0.25 | 0.249 | 17.7", "0.45 | 0.664 | 22.7", "0.58 | 0.967 | 23.5", "0.65 | 1.13 | 23.3", "0.9 | 1.684 | 20.7", "1.4 | 2.515 | 12.8", "2.2 | 3.167 | 4.8", "apart | 3.513 | –"]}, "run_times": ["r²SCAN relaxation of the crystal, in VASP (1 atoms): 227 s on 16 vCPUs (AMD EPYC).", "a search of cuts and their faces on the learned potential PET-MAD (8 atoms): 60 s on 16 vCPUs (AMD EPYC).", "r²SCAN relaxation of a slab, in VASP (8 atoms): 139 s on 16 vCPUs (AMD EPYC).", "r²SCAN relaxation of a slab, from a shake, in VASP (8 atoms): 301 s on 16 vCPUs (AMD EPYC).", "a search of faces in a wider cell on the learned potential PET-MAD (32 atoms): 388 s on 16 vCPUs (AMD EPYC).", "r²SCAN relaxation of a slab, in VASP, 2 runs (32 atoms): 644 to 767 s each on 32 vCPUs (AMD EPYC).", "r²SCAN relaxation of a slab, from a shake, in VASP (32 atoms): 2,096 s on 32 vCPUs (AMD EPYC).", "a search of a guest's sites on the learned potential PET-MAD (32 atoms): 117 s on 16 vCPUs (AMD EPYC).", "r²SCAN single point of the closed cell, in VASP, 3 runs (32 atoms): 605 to 689 s each on 32 vCPUs (AMD EPYC, Intel Xeon).", "r²SCAN single point of a slab, in VASP, 4 runs (32 atoms): 613 to 1,172 s each on 32 vCPUs (AMD EPYC, Intel Xeon).", "r²SCAN single point of a partly opened cut, in VASP, 14 runs (32 atoms): 352 to 800 s each on 32 vCPUs (AMD EPYC, Intel Xeon).", "PBEsol relaxation of the crystal, in VASP (1 atoms): 38 s on 16 vCPUs (AMD EPYC).", "PBEsol single point of the closed cell, in VASP, 2 runs (32 atoms): 473 to 482 s each on 32 vCPUs (AMD EPYC).", "PBEsol single point of a slab, in VASP, 4 runs (32 atoms): 492 to 573 s each on 32 vCPUs (AMD EPYC).", "PBEsol single point of a partly opened cut, in VASP, 2 runs (32 atoms): 314 to 432 s each on 32 vCPUs (AMD EPYC, Intel Xeon).", "RPBE relaxation of the crystal, in VASP (1 atoms): 43 s on 16 vCPUs (AMD EPYC).", "RPBE single point of the closed cell, in VASP, 2 runs (32 atoms): 410 to 869 s each on 32 vCPUs (AMD EPYC).", "RPBE single point of a slab, in VASP, 4 runs (32 atoms): 596 to 992 s each on 32 vCPUs (AMD EPYC).", "RPBE single point of a partly opened cut, in VASP, 2 runs (32 atoms): 307 to 401 s each on 32 vCPUs (AMD EPYC, Intel Xeon).", "r²SCAN+rVV10 single point of the closed cell, in VASP, 2 runs (32 atoms): 612 to 829 s each on 32 vCPUs (AMD EPYC).", "r²SCAN+rVV10 single point of a slab, in VASP, 4 runs (32 atoms): 830 to 3,262 s each on 32 vCPUs (AMD EPYC, Intel Xeon).", "r²SCAN+rVV10 single point of a partly opened cut, in VASP, 2 runs (32 atoms): 732 to 972 s each on 32 vCPUs (AMD EPYC).", "r²SCAN relaxation of the crystal with its guest, in VASP (32 atoms): 885 s on 32 vCPUs (Intel Xeon)."]}